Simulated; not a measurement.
{"formula": "NaYAt4", "space_group": "P2/m", "property": "band gap", "method": {"name": "HSE06, without phonons or spin–orbit coupling, but for the values that name the coupling", "program": "dft", "known_error": "We have no test against measurement on compounds of Po or At, and in our tests on 56 of Tl, Pb or Bi, HSE06 without spin–orbit coupling missed the measured gap by 0.5 eV on average, and was usually too wide."}, "notes": ["The change that spin–orbit coupling makes to the gap is from HSE06 made self-consistent with it.", "In our tests on 16 gaps under 4 eV, HSE06 with the coupling was 0.2 eV narrower than measured on average, and it can be 1 eV narrower in an ionic crystal.", "The remaining notes are on the crystal's structure and ground state.", "Nearly all the compounds of At from which the hull is built are copies of like elements' compounds, so a missing competing phase is likelier than usual.", "Spin–orbit coupling, left out unless a result names it, is strong in At. In our r²SCAN tests it raised four astatides' formation energies by 0.2 eV per At atom, lowered KAtF₄'s by as much, and narrowed the astatides' gaps by up to 0.9 eV."], "structure": {"cell": {"a": 7.13, "b": 4.475, "c": 7.857, "beta": 89.79}, "sites": [["Na", "1a", 0, 0, 0], ["Y", "1f", 0, 0.5, 0.5], ["At", "2m", 0.2601, 0, 0.6582], ["At", "2n", 0.258, 0.5, 0.1827]], "relaxed_in": "r²SCAN+rVV10", "starting_structure": "a guess, made by putting other elements into another crystal's structure, with its cell estimated from like compounds, by learned potentials and a fit to DFT's volumes"}, "values": {"band_gap_eV": 2.76, "gap_type": "direct", "valence_top_at": "Γ", "conduction_bottom_at": "Γ", "least_direct_gap_eV": 2.76, "band_gap_with_spin_orbit_eV": 1.8, "least_direct_gap_with_spin_orbit_eV": 1.8}, "ground_state": {"method": "r²SCAN+rVV10", "program": "dft", "energy_above_hull_meV_per_atom": 12, "band_gap_eV": 2.25, "band_gap_with_spin_orbit_eV": 1.38, "magnetic_order": "none"}, "run_times": {"this_property": ["HSE06 single point with band energies (6 atoms, 48 k-points, bands at 4 k-points): 44 s on 16 vCPUs (Intel Xeon).", "HSE06 single point (6 atoms, 18 k-points): 17 s on 16 vCPUs (Intel Xeon).", "HSE06+SOC single point (6 atoms, 18 k-points): 2.4 min on 16 vCPUs (Intel Xeon).", "Together these used 55 vCPU-minutes."]}}